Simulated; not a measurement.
{"property": "local vibrational modes of a defect", "host": "zinc-blende GaAs", "formula": "GaAs", "defect": "Cu on a site of Ga paired with N on a site of As", "symbol": "Cu_Ga–N_As", "charge": "-1", "method": "Plane-wave PAW DFT in VASP 6.6.1, in the meta-GGA r²SCAN, was to relax the defect in a supercell, of 64 sites with a 2×2×2 k-mesh, and find its modes by finite displacements. The form and spin that it starts from were the lowest at this charge in HSE06, in a search of many sites, shapes and spins in our DFT code, on an earlier build, in which this charge is stable for some Fermi levels. That leaves out states whose carrier spreads into the host's bands. Such a search misses a lower form in about 4% of cases.", "no_result_in_r²SCAN_in_that_cell": "Its highest filled level and its lowest empty one nearly coincide. So it has no wavenumbers here, which doesn't show that the real defect lacks local modes.", "run_times": ["r²SCAN relaxation, force constants and local modes, in VASP, with no result: 1,818 s on 32 vCPUs (Intel Xeon)."]}